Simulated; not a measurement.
{"material": "P2₁3 CoSi(111) on Pmn2₁ Ag₃PS₄(110)", "family": "metals on semiconductors and insulators", "design": {"substrate": "Ag3PS4", "film": "CoSi", "fit": 1}, "method": "One abrupt interface between two stoichiometric slabs in vacuum, at 0 K, with the film strained to the substrate. Indices are on the axes of each space group's standard setting. Each crystal was relaxed beforehand in r²SCAN+rVV10 in VASP. The learned potential PET-MAD ranked its faces and endings, and with D3 chose the arrangement, and but for magnetic metals and some other magnets set the film's thinning and inner displacements and each slab's far face, which DFT holds as they are. r²SCAN+rVV10 in our DFT code (PAW, 480 eV, dipole correction) relaxed up to 6 Å on each side of the interface, and the same atoms of each slab alone, for up to three pairs of endings. The values are those of the pair with the highest work of separation less the cost of its two cuts, which is the potential's less what the bare slabs gain in DFT. Band edges are those of the unstrained bulk crystals in HSE06, plus any spin–orbit shift from r²SCAN in VASP, lined up by the atoms' potentials in each slab's middle, and followed to the interface along any field there.", "check_against_measurements": {"summary": "The barriers were compared with published measurements on 249 pairs, whatever face was measured and with a pair's two barriers related by its measured gap, and were 0.45 eV off for electrons and 0.53 for holes (root mean square), with the largest misses on wide gaps. Their differences between two substrates under one metal beat predicting none, though for electrons only narrowly without the gaps of over 5 eV, but those between two metals on one substrate didn't: they were 0.44 eV off against 0.38, though 70% of those measured at 0.2 eV or more had the right sign. The works were compared with those of 62 pairs, mostly from liquid drops on ceramics or glass and then raised by 28% (the median by which the solid metals' calculated surface energies exceed their liquids' measured surface tensions), and were 0.76 J/m² too high on average, most of all on nitrides, SiC and diamond, and their differences were worse than predicting none (1.04 against 0.54 J/m²). The dipole is unchecked. Where two metals' barriers were calculated to differ by 0.65 eV or more, the measured difference was typically a third of that, so a ranking of metals is the calculation's, and may not hold in real contacts. The 25 electron barriers that were calculated at 0.6 eV or less, with 1.5 eV or more for holes, were 0.5 eV too low on average. About a fifth of the library was added after this comparison: most of its magnets, ordered alloys and semimetals, every crystal of over 24 atoms, and those with Pr, Nd or a noble gas. Eleven electron barriers with those metals, seven of them Cr's, were then 0.77 eV off, or 0.43 without Cr on BN, which was 2.2 eV too low. Three more were stopped unfinished.", "properties": {"electron barrier": {"bar": "missed, with an error in a change of substrate of 0.63 eV, against a bar of 0.40 and 1.31 for predicting no change", "least_change_taken_as_resolved": "0.65 eV"}, "hole barrier": {"bar": "missed, with an error in a change of substrate of 0.80 eV, against a bar of 0.40 and 1.71 for predicting no change", "least_change_taken_as_resolved": "0.8 eV"}}, "failed": {"a barrier's change between two metals on one substrate": "an error of 0.44 eV, against a bar of 0.40 and 0.38 for predicting no change", "work of separation": "an error in a change of 1.04 J/m², against a bar of 0.45 and 0.54 for predicting no change"}}, "known_limit": "Against measurements of liquid metals on crystals with a gap, this method's works of separation did worse than predicting no change. They are those of ideal, clean faces, and can be many times the measured ones, above all on diamond, SiC and nitrides.", "warnings": ["Nothing tests how far the two crystals would react in time, or whether this interface could be grown. Other faces, endings or oxygen contents can give very different values."], "caution": "Some of these results are doubtful; see the notes after them.", "substrate": {"formula": "Ag3PS4", "space_group": "Pmn2_1", "lattice_lengths_A": [7.557, 6.855, 6.489], "face": "(110)", "cells_in_the_ending": 1, "outer_planes_before_relaxing": "Ag, AgS₂ at 0.4 Å, Ag at 0.9 Å, S at 1.4 Å", "on_the_relaxed_bare_face": "each element's outermost atom lies at a depth of 0.0 Å for S, 0.6 Å for Ag and 1.5 Å for P", "hse06_gap_eV": 2.3, "r2scan_rvv10_gap_without_spin_orbit_coupling_eV": 1.55, "spin_orbit_coupling_included": true, "bare_ionisation_energy_eV": 6.03, "bare_electron_affinity_eV": 3.74}, "film": {"formula": "CoSi", "space_group": "P2_13", "lattice_lengths_A": [4.376, 4.376, 4.376], "face": "(111)", "cells_in_the_ending": 1, "outer_planes_before_relaxing": "Co₃, Si₃ at 0.8 Å, CoSi at 1.6 Å, Co₃ at 2.5 Å", "on_the_relaxed_bare_face": "each element's outermost atom lies at a depth of 0.0 Å for Co and 0.4 Å for Si", "note": "The lattice lengths are the unstrained crystal's, and the bare levels the strained film's.", "bare_work_function_eV": 4.91}, "fit": "2 cells of CoSi(111) on 1 of Ag₃PS₄(110), with [10-1] along [001], in 66.2 Å² and 160 atoms; the film is strained by +4.9% and −4.8% in the plane and +0.2% along its normal", "values": {"electron_barrier_eV": 1.02, "hole_barrier_eV": 1.27, "work_of_separation_J_per_m2": 1.87, "shortest_distance_across_A": 2.12, "interface_dipole_eV": 0.15}, "standard_errors": {}, "definitions": {"electron_barrier_eV": "The substrate's conduction edge less the Fermi level.", "hole_barrier_eV": "The Fermi level less the substrate's valence edge.", "work_of_separation_J_per_m2": "The energy to part the interface into two relaxed slabs, with the film still strained.", "shortest_distance_across_A": "The shortest distance between an atom of the substrate and one of the film.", "interface_dipole_eV": "How far joining raises the film's levels against the substrate's, from where a common vacuum level puts them."}, "search": ["the learned potential PET-MAD, with D3's dispersion, relaxed 64 placings of 2 pairs of endings, and has a work of separation of 2.08 J/m² for this one", "Ag₃PS₄ ends, before relaxing and in one cell of its face, in Ag, AgS₂ at 0.4 Å, Ag at 0.9 Å, S at 1.4 Å", "CoSi ends, before relaxing and in one cell of its face, in Co₃, Si₃ at 0.8 Å, CoSi at 1.6 Å, Co₃ at 2.5 Å", "CoSi is chiral, and the search may have laid it in either hand"], "other_endings": ["in the same DFT with CoSi ending in Si, Co₃ at 0.8 Å, Si₃ at 1.6 Å, CoSi at 2.4 Å, which ranks 0.09 J/m² behind: electron barrier 1.47 eV, hole barrier 0.82 eV, dipole −0.12 eV and work of separation 1.65 J/m², with a bare work function of 5.09 eV for CoSi and Si–S nearest across (its joined cell's furthest atom, of Ag, moved 2.45 Å; less sure, for a rearranged joined cell and the start of a reaction or of mixing)"], "bonding": "shortest distance across 2.12 Å (Co–S, the film's atom first); contacts within 1.17 times their covalent radii and 0.7 Å of both atoms' shortest: Co–S 9.1 per nm² at 2.12–2.28 Å, Si–Ag 4.5 per nm² at 2.60–2.97 Å, Co–Ag 13.6 per nm² at 2.62–2.91 Å", "structure": {"cell_A": [[6.489, 0.0, 0.0], [0.0, 10.203, 0.0], [0.0, 0.0, 50.4]], "symbols": "Ag S Ag S Ag S S P P S S Ag S Ag S Ag Ag S Ag S Ag S S P P S S Ag S Ag S Ag Ag S Ag S Ag S S P P S S Ag S Ag S Ag Ag S Ag S Ag S S P P S S Ag S Ag S Ag Ag S Ag S Ag S S P P S S Ag S Ag S Ag Si Co Si Si Si Co Co Co Si Co Si Si Si Co Co Co Si Co Si Si Si Co Co Co Si Co Si Si Si Co Co Co Si Co Si Si Si Co Co Co Si Co Si Si Si Co Co Co Si Co Si Si Si Co Co Co Si Co Si Si Si Co Co Co Si Co Si Si Si Co Co Co Si Co Si Si Si Co Co Co", "substrate_atoms": 80, "positions_from_the_learned_potential_A": [[0.5, 3.48, 7.15], [2.8, 2.8, 6.56], [3.56, 4.92, 7.56], [5.88, 5.7, 7.06], [0.56, 9.79, 8.57], [2.81, 9.9, 7.58], [5.54, 1.5, 7.87], [3.48, 1.57, 8.05], [0.02, 6.14, 8.95], [2.07, 6.28, 9.01], [5.68, 7.96, 9.45], [3.17, 8.55, 9.61], [2.88, 2.14, 9.96], [0.36, 2.41, 9.94], [5.83, 4.73, 10.31], [3.26, 4.64, 10.59], [6.47, 8.89, 11.65], [2.55, 8.57, 12.01], [3.58, 0.64, 12.01], [6.02, 1.16, 12.06], [0.34, 5.3, 12.5], [2.78, 5.39, 13.02], [5.45, 7.33, 13.37], [3.41, 7.32, 13.38], [0.17, 1.71, 13.94], [2.21, 1.7, 13.95], [6.02, 3.64, 14.31], [3.58, 3.74, 14.82], [2.78, 7.87, 15.27], [0.34, 8.39, 15.31], [5.79, 0.46, 15.32], [3.22, 0.14, 15.67], [6.47, 4.29, 16.73], [2.55, 3.96, 17.08], [3.58, 6.24, 17.09], [6.02, 6.76, 17.13], [0.34, 0.69, 17.58], [2.78, 0.78, 18.1], [5.45, 2.73, 18.45], [3.41, 2.71, 18.46], [0.17, 7.31, 19.02], [2.21, 7.3, 19.03], [6.02, 9.24, 19.38], [3.58, 9.34, 19.9], [2.78, 3.27, 20.35], [0.34, 3.79, 20.39], [5.79, 6.06, 20.4], [3.22, 5.74, 20.75], [6.47, 9.88, 21.8], [2.55, 9.56, 22.16], [3.58, 1.63, 22.17], [6.02, 2.15, 22.21], [0.34, 6.29, 22.66], [2.78, 6.38, 23.17], [5.45, 8.32, 23.53], [3.41, 8.31, 23.54], [0.17, 2.71, 24.09], [2.21, 2.69, 24.11], [6.02, 4.63, 24.46], [3.58, 4.73, 24.98], [2.78, 8.86, 25.42], [0.34, 9.39, 25.47], [5.79, 1.46, 25.47], [3.31, 1.09, 25.62], [6.15, 5.25, 26.92], [2.35, 4.76, 27.34], [3.57, 6.89, 26.88], [5.95, 7.8, 27.2], [0.15, 1.38, 28.02], [2.65, 1.43, 28.05], [5.34, 3.53, 28.56], [3.31, 3.3, 28.5], [5.89, 8.31, 29.18], [1.35, 8.26, 29.9], [5.21, 10.16, 29.76], [2.68, 0.19, 30.63], [2.6, 3.46, 30.59], [5.95, 4.86, 30.73], [4.65, 6.94, 30.03], [1.97, 5.89, 29.74], [5.94, 1.66, 43.84], [2.61, 3.46, 43.37], [3.23, 1.43, 42.88], [0.46, 3.98, 42.91], [4.21, 4.9, 42.91], [5.16, 0.45, 42.07], [5.03, 2.96, 42.13], [0.98, 1.85, 42.06], [2.64, 3.46, 41.24], [2.59, 0.06, 41.02], [6.47, 3.12, 40.32], [0.38, 0.57, 40.31], [4.22, 1.54, 40.34], [1.95, 2.11, 39.57], [1.69, 4.67, 39.53], [4.25, 3.6, 39.55], [2.65, 0.05, 38.75], [5.83, 1.76, 38.51], [3.22, 4.82, 37.79], [3.62, 2.28, 37.8], [0.98, 3.24, 37.83], [5.18, 3.81, 37.07], [1.69, 1.27, 37.04], [4.25, 0.2, 37.04], [5.9, 1.75, 36.23], [2.58, 3.46, 36.04], [3.21, 1.42, 35.27], [0.36, 3.99, 35.28], [4.23, 4.93, 35.31], [5.17, 0.41, 34.55], [4.94, 2.96, 34.53], [0.99, 1.9, 34.55], [2.62, 3.45, 33.83], [5.82, 5.15, 33.49], [6.36, 3.14, 32.64], [0.44, 0.6, 32.67], [4.24, 1.49, 32.73], [1.89, 2.19, 32.16], [1.76, 4.68, 32.14], [4.1, 3.56, 32.14], [2.7, 6.76, 43.84], [5.86, 8.56, 43.37], [6.47, 6.53, 42.88], [3.7, 9.08, 42.91], [0.97, 10.0, 42.91], [1.92, 5.55, 42.07], [1.79, 8.06, 42.13], [4.22, 6.95, 42.06], [5.88, 8.56, 41.24], [5.84, 5.16, 41.02], [3.22, 8.22, 40.32], [3.63, 5.67, 40.31], [0.97, 6.64, 40.34], [5.19, 7.21, 39.57], [4.93, 9.77, 39.53], [1.0, 8.7, 39.55], [5.9, 5.16, 38.75], [2.59, 6.86, 38.51], [6.46, 9.92, 37.79], [0.38, 7.38, 37.8], [4.22, 8.34, 37.83], [1.93, 8.92, 37.07], [4.93, 6.37, 37.04], [1.0, 5.31, 37.05], [2.65, 6.87, 36.24], [5.84, 8.57, 35.99], [6.46, 6.54, 35.26], [3.62, 9.1, 35.27], [0.98, 10.04, 35.28], [1.91, 5.52, 34.59], [1.71, 8.08, 34.51], [4.27, 7.01, 34.58], [5.93, 8.58, 33.68], [2.6, 0.09, 33.48], [3.23, 8.31, 32.69], [3.61, 5.72, 32.83], [0.92, 6.61, 32.71], [5.06, 7.22, 32.14], [5.07, 9.82, 32.01], [1.09, 8.66, 32.06]], "relaxed_positions_A": [[0.5, 3.48, 7.15], [2.8, 2.8, 6.56], [3.56, 4.92, 7.56], [5.88, 5.7, 7.06], [0.56, 9.79, 8.57], [2.81, 9.9, 7.58], [5.54, 1.5, 7.87], [3.48, 1.57, 8.05], [0.02, 6.14, 8.95], [2.07, 6.28, 9.01], [5.68, 7.96, 9.45], [3.17, 8.55, 9.61], [2.88, 2.14, 9.96], [0.36, 2.41, 9.94], [5.83, 4.73, 10.31], [3.26, 4.64, 10.59], [6.47, 8.89, 11.65], [2.55, 8.57, 12.01], [3.58, 0.64, 12.01], [6.02, 1.16, 12.06], [0.34, 5.3, 12.5], [2.78, 5.39, 13.02], [5.45, 7.33, 13.37], [3.41, 7.32, 13.38], [0.17, 1.71, 13.94], [2.21, 1.7, 13.95], [6.02, 3.64, 14.31], [3.58, 3.74, 14.82], [2.78, 7.87, 15.27], [0.34, 8.39, 15.31], [5.79, 0.46, 15.32], [3.22, 0.14, 15.67], [6.47, 4.29, 16.73], [2.55, 3.96, 17.08], [3.58, 6.24, 17.09], [6.02, 6.76, 17.13], [0.34, 0.69, 17.58], [2.78, 0.78, 18.1], [5.45, 2.73, 18.45], [3.41, 2.71, 18.46], [0.17, 7.31, 19.02], [2.21, 7.3, 19.03], [6.02, 9.24, 19.38], [3.58, 9.34, 19.9], [2.78, 3.27, 20.35], [0.34, 3.79, 20.39], [5.79, 6.06, 20.4], [3.22, 5.74, 20.75], [6.47, 9.88, 21.8], [2.55, 9.56, 22.16], [3.58, 1.63, 22.17], [6.02, 2.15, 22.21], [0.34, 6.29, 22.66], [2.78, 6.38, 23.17], [5.45, 8.32, 23.53], [3.41, 8.31, 23.54], [0.17, 2.71, 24.09], [2.21, 2.69, 24.11], [6.02, 4.63, 24.46], [3.58, 4.73, 24.98], [2.78, 8.86, 25.42], [0.34, 9.39, 25.47], [5.79, 1.46, 25.47], [3.35, 1.1, 25.63], [6.2, 5.32, 26.92], [2.37, 4.8, 27.33], [3.58, 6.91, 26.92], [5.93, 7.83, 27.21], [0.41, 1.78, 29.83], [2.44, 1.48, 27.98], [5.34, 3.39, 28.34], [3.32, 3.23, 28.38], [5.88, 8.29, 29.22], [1.34, 8.26, 29.92], [5.1, 10.12, 29.8], [2.66, 0.18, 30.68], [2.73, 3.52, 30.62], [5.97, 4.74, 30.66], [4.68, 6.86, 30.07], [1.96, 5.88, 29.76], [5.93, 1.66, 43.92], [2.6, 3.45, 43.45], [3.22, 1.43, 42.96], [0.45, 3.97, 42.98], [4.2, 4.9, 42.98], [5.15, 0.45, 42.14], [5.02, 2.96, 42.21], [0.97, 1.85, 42.14], [2.63, 3.45, 41.32], [2.58, 0.05, 41.1], [6.46, 3.12, 40.39], [0.37, 0.57, 40.38], [4.21, 1.54, 40.42], [1.94, 2.11, 39.64], [1.68, 4.66, 39.6], [4.24, 3.6, 39.62], [2.64, 0.05, 38.82], [5.82, 1.76, 38.59], [3.21, 4.82, 37.87], [3.61, 2.28, 37.88], [0.97, 3.24, 37.9], [5.18, 3.81, 37.12], [1.66, 1.27, 37.08], [4.24, 0.21, 37.1], [5.88, 1.74, 36.28], [2.57, 3.47, 36.1], [3.21, 1.42, 35.33], [0.37, 3.99, 35.34], [4.22, 4.92, 35.36], [5.16, 0.42, 34.58], [4.96, 2.96, 34.56], [0.98, 1.88, 34.54], [2.61, 3.44, 33.87], [5.81, 5.15, 33.53], [6.37, 3.15, 32.67], [0.44, 0.57, 32.7], [4.24, 1.48, 32.76], [1.86, 2.21, 32.13], [1.78, 4.68, 32.16], [4.13, 3.55, 32.2], [2.69, 6.76, 43.92], [5.85, 8.55, 43.45], [6.46, 6.53, 42.96], [3.69, 9.07, 42.98], [0.96, 10.0, 42.98], [1.91, 5.55, 42.14], [1.78, 8.06, 42.21], [4.21, 6.95, 42.14], [5.87, 8.55, 41.32], [5.83, 5.16, 41.1], [3.21, 8.22, 40.39], [3.62, 5.67, 40.38], [0.96, 6.64, 40.42], [5.18, 7.21, 39.64], [4.92, 9.77, 39.6], [0.99, 8.7, 39.62], [5.89, 5.15, 38.82], [2.58, 6.86, 38.59], [6.45, 9.92, 37.87], [0.37, 7.38, 37.88], [4.21, 8.34, 37.9], [1.94, 8.92, 37.12], [4.91, 6.37, 37.09], [0.99, 5.31, 37.11], [2.64, 6.86, 36.29], [5.83, 8.58, 36.06], [6.46, 6.54, 35.33], [3.62, 9.09, 35.33], [0.98, 10.03, 35.33], [1.91, 5.53, 34.62], [1.71, 8.08, 34.54], [4.27, 7.0, 34.62], [5.91, 8.56, 33.75], [2.6, 0.1, 33.52], [3.21, 8.3, 32.73], [3.61, 5.71, 32.88], [0.91, 6.59, 32.77], [5.05, 7.21, 32.19], [5.05, 9.8, 32.05], [1.05, 8.63, 32.08]], "largest_force_eV_per_A": 0.073}, "notes_on_the_results": {"warnings": ["The joined cell has rearranged, moving an atom of Ag in Ag₃PS₄ by 2.1 Å, and another search could end elsewhere."]}, "run_times": ["structure search with the learned potential PET-MAD and D3 (160 atoms): 569 s on 16 vCPUs (Intel Xeon).", "r²SCAN+rVV10 potentials and edges of a bulk crystal in our DFT code (16 atoms): 18 s on 16 vCPUs (Intel Xeon).", "HSE06 band edges of a bulk crystal in our DFT code (16 atoms): 8 s on 16 vCPUs (AMD EPYC).", "r²SCAN+rVV10 relaxation of a slab in our DFT code, 5 runs (80 to 160 atoms): 101 to 2,244 s each on 16 vCPUs (AMD EPYC, Intel Xeon).", "r²SCAN+rVV10 single point of a slab in our DFT code, 2 runs (160 atoms): 300 to 381 s each on 60 vCPUs (Intel Xeon).", "r²SCAN+rVV10 single point of a slab in our DFT code, 3 runs (80 atoms): 155 to 190 s each on 16 vCPUs (Intel Xeon)."]}